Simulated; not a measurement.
{"formula": "Y3Pd2Cu", "space_group": "P2_1/m", "property": "orbital make-up of the electronic states", "method": {"name": "r²SCAN, with Löwdin's projections of the states", "program": "our DFT code", "known_error": "In our tests on 61 crystals, our DFT code and VASP agreed within 0.05 eV on a centre and 1 point on a share nine times in ten, but another choice of orbitals often changes a share by 10 to 60% of itself, and typically moves a centre by 0.1 eV, or by 0.3 for an early metal's d and 0.7 for a metal's p."}, "notes": ["Our DFT code projects the states on free atoms' orbitals, made orthogonal by Löwdin's method, and our own script averages over energy, so counts and shares are approximate.", "A shell's centre is the mean energy of the middle 80% of its filled states, over all its element's atoms, and its marks are the means around their 10% and 90% points. Its count includes its share of the bonds, so a formally empty shell has one too.", "Energies are from the Fermi level, and states are counted down to −12 eV, or −17 for Y 4d. A shell may have gaps between its marks, so its centre is a mean and needn't be a level. Weight in a distant band can pull a mark far out, and the centre too.", "Densities of states are of both spins, and are converged to about 5%, except beside narrow peaks and in dips. Those at the Fermi level are averaged over about 0.1 eV, so beside a steep edge they take in its tail.", "The rest of the states lies in shells that aren't named, such as most elements' outer s, or in no orbital, as between the atoms. Most metals' empty p shells aren't projected on, so their neighbours' counts and shares take in part of that weight.", "The d shell of Y is wide enough to take in part of the neighbours' states, so its weight in the filled states and at the Fermi level can be too high."], "structure": {"cell": {"a": 5.517, "b": 4.543, "c": 10.665, "beta": 97.1}, "sites": [["Y", "2e", 0.094, 0.25, 0.2894], ["Y", "2e", 0.2442, 0.25, 0.9552], ["Y", "2e", 0.3831, 0.25, 0.6223], ["Pd", "2e", 0.5674, 0.25, 0.1901], ["Pd", "2e", 0.8539, 0.25, 0.5289], ["Cu", "2e", 0.7148, 0.25, 0.8573]], "relaxed_in": "r²SCAN", "starting_structure": "a guess, made by putting other elements into another crystal's structure, and relaxing or resizing it with learned potentials"}, "values": {"filled_shells": {"Y 4d": {"electrons_per_atom": 2.0, "centre_eV": -2.09, "lower_mark_eV": -4.2, "upper_mark_eV": -0.2}, "Pd 4d": {"electrons_per_atom": 9.3, "centre_eV": -3.5, "lower_mark_eV": -4.3, "upper_mark_eV": -2.6}, "Cu 3d": {"electrons_per_atom": 9.7, "centre_eV": -3.21, "lower_mark_eV": -3.9, "upper_mark_eV": -2.6}}, "states_at_the_fermi_level_per_eV_per_atom": 0.71, "mean_states_per_eV_per_atom_in_ranges_from_the_fermi_level": {"−1.5 to 0 eV": 0.45, "−0.3 to 0 eV": 0.66, "0 to 0.3 eV": 0.66, "0 to 1.5 eV": 0.84}, "shares_at_the_fermi_level_percent": {"Y 4d": 68, "Pd 4d": 6, "Cu 3d": 2, "the rest": 25}, "states_at_the_fermi_level_per_eV_per_atom_of_its_element": {"Y 4d": 0.96, "Pd 4d": 0.12, "Cu 3d": 0.066}}, "ground_state": {"method": "r²SCAN", "program": "our DFT code", "energy_above_hull_meV_per_atom": 2, "magnetic_order": "none"}, "notes_on_the_results": {"notes": ["Within 1.5 eV of the Fermi level the density of states, per eV and atom and averaged over about 0.1 eV, is highest (1.04) at +1.10 eV. Within 1.5 eV of the Fermi level it is lowest (0.15) at −1.40 eV."]}, "run_times": {"this_property": ["Our DFT code, r²SCAN single point with density of states (12 atoms, 224 k-points, 1,260-point k-mesh for the density of states): 71 s on 16 vCPUs (AMD EPYC)."]}}